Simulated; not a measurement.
{"film": "amorphous InGaZnO₄ (cooled at 270 K/ps)", "defect": "one Cl in place of an O", "series": "Cl atoms in place of O in amorphous InGaZnO₄ (cooled at 270 K/ps), from site to site", "method": "Plane-wave PAW DFT in our DFT code, at the one k-point (¼, ¼, ¼) and at the film's own fixed lattice. r²SCAN found the structures, with the middle of a smooth cutoff at 330 eV in the searches and then at 540 eV. HSE06, DD-PBE0 and HISS are single points at those structures, at 510 eV. DD-PBE0 has 1/ε∞ = 0.279 of exact exchange, by the film's calculated ε∞, and HISS is a double range-separated hybrid. An even number of electrons was relaxed without spin, and then tested for a lower magnetic state in r²SCAN, but not in the hybrids. \"HSE06, relaxed\" is no single point, but has each structure converged again in HSE06. At each charge DFT relaxed starting structures about the site. Where a first round of those gave a form of the wanted sort, with an even number of electrons, a learned potential proposed more. The lowest form of that sort was taken, which needn't be the lowest in the cell. Where hops were searched, it then settled, step by step, into any lower minimum that it reaches with its charge kept, either over less than 0.2 eV or, if that minimum is no hop away, by a way no higher than its lowest hop. The film wasn't annealed about it. At +1 it's the ion Cl⁻ at the chosen O's site, or within 2.5 Å of it. At −1, r²SCAN searched for a form that traps two further electrons on metals, of which one lies within 4.2 Å of that site or of the ion. Where there is none, or the level (+1/−1) lies over the conduction edge, it's a shallow donor as far as this search shows, and any such trap is at most metastable. Its starts had the ion at or beside its site, so that form and level are for an ion that has had no time to diffuse away. Parting into a neutral vacancy and a distant ion is often lower, and is estimated apart, where both were calculated. That adds the vacancy's formation energy to that of the added ion that is its cell's lowest in r²SCAN, with no interaction or barrier. Charge 0 wasn't searched, since all three traps of one electron that we tested gave it to the band in a larger cell. A hop moves the defect by over 1.5 Å, or changes which anions are bonded to each other. It keeps its charge all the way, and in r²SCAN has a barrier back of at least 0.15 eV. Ways on which the charge leaves for a band weren't aimed at, and don't count. A move of under 2.5 Å counts only if the ion both loses a metal and gains one. Changing places with an O was hardly searched. A hop may only cross the void that it's in, and leaving that can take several times as much, so the lowest doesn't show how mobile it is. Its hops were aimed at places between the film's atoms. Most leave its own site vacant, though an O may move in. Those by way of a second vacancy, which may be far lower, weren't searched. A hop's barrier is r²SCAN's highest saddle over the start, with no zero-point energy or correction for images. Where it has several, those within 0.1 eV of that one were tested too, and some lower ones, as where its prefactor is large. Its rate adds the waiting time over any of them that lengthens the wait by a quarter or more in some method. An untested one may still be the slowest. A rate is along that one way, and counts no time in any minimum but the start. A hop's end may fall further. A single hop may be undone, so these aren't the activation energies of diffusion. Climbing-image nudged elastic bands (NEBs) ran towards the likeliest neighbouring minima. A saddle was sought at each hump, and any that converged was relaxed down both sides, until saddles, or NEBs with no hump, joined the two ends, or a few rounds had run. The lowest hops found are given, with each sort of end in turn. Rates are from harmonic transition-state theory with quantum modes and no thermal expansion, times Skodje and Truhlar's tunnelling factor for a parabolic barrier. A prefactor is one saddle's rate divided by exp(−barrier/kT), so it includes the zero-point energy, which the barrier leaves out. Every method's rate has r²SCAN's prefactor, in which any other mode within 15 cm⁻¹ of zero counts as 15. The modes are the whole cell's, at the lower cutoff. Structures and charges are r²SCAN's. A way that was still unjoined after a few rounds of NEBs was dropped, unless those put it under every joined hop, in which case more were run. In, Ga and Zn count as bonded to O, F or N within 2.65, 2.35 and 2.5 Å, and to Cl within 0.35 more. Two anions are bonded within 2.1 Å, or 2.3 with Cl. A metal's count of O leaves out an added O₂. Its bond to O is broken or made if it passes that length by 0.15 Å on both sides.", "film's_making": "The film is modelled by 8 cubic, periodic and stoichiometric cells of 168 atoms, with no surface and no hydrogen of their own. A learned potential cooled each from a melt, at 270 K/ps from 1,900 to 700 K, at no pressure. r²SCAN relaxed the cells to zero pressure, though a cube keeps a shear stress of about 1 GPa, and aged them: it put a vacancy (neutral, and +2) or a proton at each O, or a hydride beside each metal atom, relaxed, undid that and relaxed again, and kept any form that was over 0.04 eV lower with no O–O or metal–metal bond. A wider search can still find lower ones. A sputtered or ALD film isn't made so, and its structure may differ.", "known_errors": "At 14 sites of seven such defects in two compositions, r²SCAN's search was repeated with about twice the starts and paths. Two, of F and Cl in an O's place, found lower starts and hadn't ended. Of the others' 14 lowest barriers, eight stayed within 0.05 eV, and six fell, by 3 to 23%, so a lower hop is often missed. Converged again in cells four times as large, in r²SCAN at the lower cutoff, 13 barriers moved by 0.06 eV (root mean square; 4% of their mean), and one of them by about 20%. Another, which moves 26 atoms, didn't converge there. At the same structures, 94 r²SCAN barriers, none of them O₂'s, differed in VASP by 0.05 eV (root mean square; 4% of their mean), and the oxide ion's by 9%. Against the RPA at the same structures, 131 barriers of F, Cl, N₂ and the oxide ion differed by 8% in r²SCAN, 4% in HSE06, 5% in DD-PBE0 and 14% in HISS (root mean squares, over their mean of 1.3 eV). These defects' prefactors weren't tested, and nor was the harmonic approximation.", "lab_check": "We know of no measured barrier or rate that is surely this defect's, so these values are unchecked.", "cell": {"atoms": "In24 Ga24 Zn24 O96", "side_Å": 13.01, "film's_density_g/cm³": 5.75}, "site": "cell 3, site 167 (In2Zn2), an O that was chosen at random, apart from its cell's others", "charges": [{"charge": "+1", "start": {"it_is": "a chloride ion", "its_anions": [{"atom": "Cl", "its_metals_(and_how_many_O_each_has)": "Zn at 2.25 Å (3 O), Zn at 2.50 Å (4 O)", "Bader_charge_e": -0.65}]}, "search": "72 relaxations at neighbouring places, 61 NEBs and 51 saddles, some of which may be the same", "hops": [{"hop": "Cl moves to another place", "its_move_Å": 4.3, "its_metals": {"kept": "none", "lost": "Zn2", "gained": "In2"}, "from_its_site_at_the_start_and_the_end_Å": [1.2, 4.8], "an_O_ends_within_1_Å_of_where_it_was": false, "saddles_on_the_way": 6, "film's_change": {"furthest_move": "Cl by 4.30 Å", "move_over_0.5_Å": "1 Cl, 11 O, 5 Zn, 1 In and 1 Ga", "bonds_broken": "5 In–O and 5 Zn–O", "bonds_made": "2 In–O, 2 Ga–O and 7 Zn–O"}, "saddle": {"its_unstable_mode_moves_most": "Cl", "its_anions": [{"atom": "Cl", "its_metals_(and_how_many_O_each_has)": "In at 2.46 Å (4 O)", "Bader_charge_e": -0.65}], "atoms_within_3.5_Å_of_the_moving_Cl_xyz": "Cl 0.00 0.00 0.00; In -0.36 -0.57 -2.36; O 1.01 -2.12 -1.62; O 0.28 -0.02 2.88; O -2.04 1.49 -1.48; Ga 0.18 1.76 2.38; Ga -2.46 1.76 0.23; O -1.19 2.45 1.42; O 1.85 1.92 1.67; In 2.35 -0.12 2.16; O -2.09 -2.30 -0.88; In -0.29 -3.22 -0.41; Ga 2.71 -1.65 -1.02; O 3.35 -0.56 0.35; Zn -1.59 -0.59 3.06", "imaginary_wavenumber_cm⁻¹": 34}, "end": {"it_is": "a chloride ion", "its_anions": [{"atom": "Cl", "its_metals_(and_how_many_O_each_has)": "In at 2.59 Å (5 O), In at 2.74 Å (4 O)", "Bader_charge_e": -0.64}]}, "end_over_the_start_eV": {"r²SCAN": 0.55, "HSE06": 0.36, "DD-PBE0": 0.35, "HISS": 0.39, "HSE06, relaxed": 0.39}, "barrier_eV": {"r²SCAN": 2.13, "HSE06": 2.03, "DD-PBE0": 2.01, "HISS": 2.05, "HSE06, relaxed": 2.05}, "barrier's_range_across_methods": {"eV": 0.12, "percent_of_their_mean": 6}, "zero-point_change_eV": 0.05, "other_saddles_that_slow_it": [{"over_r²SCAN's_highest_eV": {"r²SCAN": -0.02, "HSE06": 0.04, "DD-PBE0": 0.04, "HISS": 0.04}, "imaginary_wavenumber_cm⁻¹": 50, "zero-point_change_eV": 0.05, "prefactor_THz": {"100 °C": 0.57, "250 °C": 0.71, "400 °C": 0.78}}], "rates": {"100 °C": {"prefactor_THz": 1.2, "log10_of_the_rate_per_second": {"r²SCAN": -17.0, "HSE06": -16.2, "DD-PBE0": -16.0, "HISS": -16.5, "HSE06, relaxed": -16.6}, "range_in_decades": 1.0}, "250 °C": {"prefactor_THz": 1.6, "log10_of_the_rate_per_second": {"r²SCAN": -8.7, "HSE06": -8.1, "DD-PBE0": -8.0, "HISS": -8.4, "HSE06, relaxed": -8.4}, "range_in_decades": 0.7}, "400 °C": {"prefactor_THz": 1.8, "log10_of_the_rate_per_second": {"r²SCAN": -4.1, "HSE06": -3.7, "DD-PBE0": -3.6, "HISS": -3.9, "HSE06, relaxed": -3.9}, "range_in_decades": 0.6}}, "notes": ["Its rates count the other saddle given too, while the barrier and the prefactor beside them are those of r²SCAN's highest alone. A height over it is from single points at both saddles, as the search left them, with spin tested only at a narrow gap. Relaxed HSE06 takes HSE06's.", "Much of the cell rearranges on the way, so its barrier and prefactor may depend strongly on the cell's size."]}], "barriers_of_the_other_hops_that_were_found,_in_r²SCAN_at_the_lower_cutoff_eV": [2.65, 3.13, 3.44, 3.97], "notes": ["While its hops were searched, it settled 0.96 eV under the first search's lowest form, in r²SCAN, and they start from there."]}], "note_on_the_runs": "A run of rough relaxations has up to four, with the time of all and the steps of the longest.", "run_times": ["rough r²SCAN relaxations of a search, in our DFT code, 20 runs (168 atoms): 355 to 2,666 s each on 4 vCPUs (AMD EPYC, Intel Xeon).", "rough r²SCAN bands, with their saddles and descents, in our DFT code, 61 runs (168 atoms): 167 to 5,184 s each on 4 vCPUs (AMD EPYC, Intel Xeon).", "r²SCAN saddle search and single point, in our DFT code (168 atoms): 317 s on 8 vCPUs (Intel Xeon).", "single points in HSE06, DD-PBE0, HISS, with the search for lower states, in our DFT code, 2 runs (168 atoms): 41 to 57 s each on one H100.", "HSE06 saddle search and single point, in our DFT code (168 atoms): 41 s on one H100.", "r²SCAN relaxation and single point, in our DFT code (168 atoms): 246 s on 8 vCPUs (Intel Xeon).", "HSE06 relaxation and single point, in our DFT code (168 atoms): 25 s on one H100.", "the whole cell's rough r²SCAN force constants, by finite differences, in our DFT code, 3 runs (168 atoms): 196 to 219 s each on one H100.", "single points in r²SCAN, HSE06, DD-PBE0, HISS, with the search for lower states, in our DFT code, 2 runs (168 atoms): 50 to 55 s each on one H100."]}